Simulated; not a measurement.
{"formula": "Ta5AlSi2", "space_group": "I4/mcm", "property": "orbital make-up of the electronic states", "method": {"name": "r²SCAN, with Löwdin's projections of the states", "program": "our DFT code", "known_error": "In our tests on 61 crystals, our DFT code and VASP agreed within 0.05 eV on a centre and 1 point on a share nine times in ten, but another choice of orbitals often changes a share by 10 to 60% of itself, and typically moves a centre by 0.1 eV, or by 0.3 for an early metal's d and 0.7 for a metal's p."}, "notes": ["Our DFT code projects the states on free atoms' orbitals, made orthogonal by Löwdin's method, and our own script averages over energy, so counts and shares are approximate.", "A shell's centre is the mean energy of the middle 80% of its filled states, over all its element's atoms, and its marks are the means around their 10% and 90% points. Its count includes its share of the bonds, so a formally empty shell has one too.", "Energies are from the Fermi level, and states are counted down to −17 eV. A shell may have gaps between its marks, so its centre is a mean and needn't be a level. Weight in a distant band can pull a mark far out, and the centre too.", "Densities of states are of both spins, and are converged to about 5%, except beside narrow peaks and in dips. Those at the Fermi level are averaged over about 0.1 eV, so beside a steep edge they take in its tail.", "The rest of the states lies in shells that aren't named, such as most elements' outer s, or in no orbital, as between the atoms. Most metals' empty p shells aren't projected on, so their neighbours' counts and shares take in part of that weight.", "These states are calculated without spin–orbit coupling, which would split Ta 5d."], "structure": {"cell": {"a": 6.598, "c": 11.906}, "sites": [["Ta", "4c", 0, 0, 0], ["Ta", "16l", 0.1647, 0.6647, 0.1482], ["Al", "4a", 0, 0, 0.25], ["Si", "8h", 0.3708, 0.8708, 0]], "relaxed_in": "r²SCAN", "starting_structure": "a guess, made by putting other elements into another crystal's structure, and relaxing or resizing it with learned potentials"}, "values": {"filled_shells": {"Ta 5d": {"electrons_per_atom": 4.1, "centre_eV": -2.54, "lower_mark_eV": -5.9, "upper_mark_eV": -0.9}, "Al 3p": {"electrons_per_atom": 2.4, "centre_eV": -2.95, "lower_mark_eV": -6.0, "upper_mark_eV": -1.4}, "Si 3p": {"electrons_per_atom": 2.9, "centre_eV": -4.37, "lower_mark_eV": -7.6, "upper_mark_eV": -1.9}}, "states_at_the_fermi_level_per_eV_per_atom": 0.2, "mean_states_per_eV_per_atom_in_ranges_from_the_fermi_level": {"−1.5 to 0 eV": 0.54, "−0.3 to 0 eV": 0.15, "0 to 0.3 eV": 0.29, "0 to 1.5 eV": 0.45}, "shares_at_the_fermi_level_percent": {"Ta 5d": 86, "Si 3p": 6, "Al 3p": 2, "the rest": 5}, "states_at_the_fermi_level_per_eV_per_atom_of_its_element": {"Ta 5d": 0.28, "Al 3p": 0.034, "Si 3p": 0.049}}, "ground_state": {"method": "r²SCAN", "program": "our DFT code", "energy_above_hull_meV_per_atom": 0, "magnetic_order": "none"}, "notes_on_the_results": {"notes": ["Within 1.5 eV of the Fermi level the density of states, per eV and atom and averaged over about 0.1 eV, is highest (1.11) at −1.45 eV. Within 1.5 eV of the Fermi level it is lowest (0.15) at −0.15 eV.", "The remaining notes are on the crystal's structure and ground state.", "Spin–orbit coupling takes the ground state's density of states at the Fermi level from 0.20 to 0.15 per eV per atom."]}, "run_times": {"this_property": ["Our DFT code, r²SCAN single point with density of states (16 atoms, 6×6×6 k-mesh, 12×12×12 k-mesh for the density of states): 28 s on 16 vCPUs (AMD EPYC)."]}}